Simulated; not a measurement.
{"formula": "Sc10Sn3As3", "space_group": "P-62m", "property": "plasma frequency and Fermi velocity", "method": {"name": "r²SCAN", "program": "The DFT code and BoltzTraP2 26.3.1", "known_error": "In our tests on 28 metals, its plasma frequencies missed the measured ones by 13% in the median and were mostly too high, most of all in the magnets Fe and FeSn, at 1.7 and 2.6 times the measured."}, "notes": ["BoltzTraP2 interpolated the bands from 189 irreducible k-points. The sums over the Fermi surface are at 300 K, without spin–orbit coupling. The plasma frequency is Drude's, unscreened. All electrons are taken to have one mean free path λ, which isn't calculated. Correlations that make electrons heavier are left out.", "These are the figures of the magnetic order that is given, and can change much with that order."], "caution": "The crystal's structure or ground state is in some doubt; see the notes after the results.", "values": {"plasma_frequency_eV": 1.78, "rms_fermi_velocity_1e5_m_per_s": 2.03, "resistivity_times_mean_free_path_1e-16_ohm_m2": 33.7, "lowest_plasma_frequency_eV": 1.76, "highest_plasma_frequency_eV": 1.83, "resistivity_times_mean_free_path_along_best_axis_1e-16_ohm_m2": 33.2, "resistivity_times_mean_free_path_along_worst_axis_1e-16_ohm_m2": 34.7}, "structure": {"cell": {"a": 8.185, "c": 5.909}, "sites": [["Sc", "3f", 0.2403, 0, 0], ["Sc", "3g", 0.7564, 0, 0.5], ["Sc", "4h", "1/3", "2/3", 0.2596], ["Sn", "3f", 0.6064, 0, 0], ["As", "3g", 0.3838, 0, 0.5]], "relaxed_in": "r²SCAN", "starting_structure": "a guess, made by putting other elements into a known structure and scaling its cell"}, "ground_state": {"method": "r²SCAN", "program": "dft", "energy_above_hull_meV_per_atom": 48, "magnetic_order": "antiferromagnetic"}, "notes_on_the_results": {"notes": ["The plasma frequency is 1.76 eV in the ab plane and 1.83 along c, with a root mean square of 1.78. On their own k-mesh, these sums have 0.63 states per eV and atom at the Fermi level.", "The resistivity times λ is 33.2 × 10⁻¹⁶ Ω m² in the ab plane and 34.7 along c, with a harmonic mean of 33.7.", "The remaining notes are on the crystal's structure and ground state.", "Only some starts reach its moments, and DFT often gives such a metal moments that the real one lacks, so this one's may not be real."]}, "run_times": {"this_property": ["r²SCAN single point with band energies, 5 runs (16 atoms, 324 k-points, spin-polarised): from 38 s (bands at 72 k-points) to 3.0 min (bands at 320 k-points) on 16 vCPUs, summing to 7.9 min.", "BoltzTraP2, band interpolation and Boltzmann transport, 3 runs (16 atoms, 16 bands): from 5 s (40 irreducible k-points) to 6 s (189 irreducible k-points) on 4 vCPUs (AMD EPYC), summing to 16 s.", "Together these used 2.1 vCPU-hours."]}}